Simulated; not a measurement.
{"formula": "MgGaF5", "space_group": "P2_12_12_1", "property": "Bader charges", "method": {"name": "r²SCAN, with Bader's analysis of the density", "program": "our DFT code", "known_error": "In our tests on over 100 crystals, our DFT code's and VASP's mean charges of an element differed by 0.01 e in the median, and by about 0.3 e at most, in perchlorates, where our DFT code's match a calculation with all the electrons."}, "notes": ["A Bader charge is not an oxidation state: in a salt it's usually smaller, and in an alloy it also counts how the atoms share the space.", "Our own script averages the atoms' charges, and gives any maximum of the density on a bond between two like atoms of a non-metal or metalloid to those atoms.", "The remaining notes are on the crystal's structure and ground state.", "The gap of a halide in r²SCAN is typically 25 to 35% too narrow, by our tests."], "structure": {"cell": {"a": 4.717, "b": 5.383, "c": 12.34}, "sites": [["Mg", "4a", 0.2357, 0.1556, 0.1107], ["Ga", "4a", 0.2381, 0.8481, 0.8912], ["F", "4a", 0.059, 0.8383, 0.0466], ["F", "4a", 0.0705, 0.5498, 0.8636], ["F", "4a", 0.0768, 0.5364, 0.6386], ["F", "4a", 0.0969, 0.1158, 0.2575], ["F", "4a", 0.0948, 0.8577, 0.4519]], "relaxed_in": "r²SCAN", "starting_structure": "a guess, made by putting other elements into another crystal's structure, and relaxing or resizing it with learned potentials"}, "values": {"mean_charges_e": {"Mg": 1.8, "Ga": 2.22, "F": -0.8}, "mean_basin_volumes_Å3": {"Mg": 4.6, "Ga": 6.6, "F": 13.4}}, "ground_state": {"method": "r²SCAN", "program": "our DFT code", "energy_above_hull_meV_per_atom": 37, "magnetic_order": "none"}, "run_times": {"this_property": ["Our DFT code, r²SCAN single point with Bader charges (28 atoms, 120 k-points): 14 s on 16 vCPUs (AMD EPYC)."]}}